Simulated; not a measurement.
{"film": "amorphous Sn–Zn oxide (Sn:Zn = 1:2)", "defect": "an oxygen vacancy", "series": "Oxygen vacancies in amorphous Sn–Zn oxide (Sn:Zn = 1:2), from site to site", "method": "Plane-wave PAW DFT in our DFT code, at the one k-point (¼, ¼, ¼) and at the film's own fixed lattice. r²SCAN found the structures, with the middle of a smooth cutoff at 330 eV in the searches and then at 540 eV. HSE06, DD-PBE0 and HISS are single points at those structures, at 510 eV. DD-PBE0 has 1/ε∞ = 0.269 of exact exchange, by the film's calculated ε∞, and HISS is a double range-separated hybrid. An even number of electrons was relaxed without spin, and then tested for a lower magnetic state in r²SCAN, but in the hybrids only at saddles with a narrow gap. \"HSE06, relaxed\" is no single point, but has each structure converged again in HSE06. At each charge DFT relaxed starting structures about the site, and for a full shell that stayed there a learned potential proposed more. The lowest form at the site was taken, which needn't be the lowest in the cell. Where hops were searched, it then settled, step by step, into any lower minimum that it reaches with its electrons kept, either over less than 0.2 eV or, if that minimum is no hop away, by a way no higher than its lowest hop. Values are for the settled form unless they say otherwise. A vacancy lies at that O site of the perfect film which is left over when all O are matched to those by the least movement, so it can move while trapped electrons stay on some of the same metals. An ionised one often settles at another site, and its main level then includes that move. Annealing, which wasn't done, would let an ionised one find lower sites and the glass close up further about it, and so raise its levels. Where no other start held two electrons, some moved metals or an O by 1 to 3 Å to make room for them, and how fast such a form arises is unknown. A hop moves an O or H by over 1.5 Å to another site, or changes what an H is bonded to. It keeps any trapped electrons at every minimum and saddle on its way, and in r²SCAN has a barrier back of at least 0.15 eV. Its barrier is r²SCAN's highest saddle over the start, with no zero-point energy or correction for images. Where it has several, those within 0.1 eV of that one were tested too, and some lower ones, as where its prefactor is large. Its rate adds the waiting time over any of them that lengthens the wait by a quarter or more in some method. An untested one may still be the slowest. A rate is along that one way, and counts no time in any minimum but the start. A hop's end may fall further. A single hop may be undone, so these aren't the activation energies of diffusion. Climbing-image nudged elastic bands (NEBs) ran towards the likeliest neighbouring minima. A saddle was sought at each hump, and any that converged was relaxed down both sides, until saddles, or NEBs with no hump, joined the two ends, or a few rounds had run. The lowest hops found are given, with each sort of end in turn. Rates are from harmonic transition-state theory with quantum modes and no thermal expansion, times Skodje and Truhlar's tunnelling factor for a parabolic barrier. A prefactor is one saddle's rate divided by exp(−barrier/kT), so it includes the zero-point energy, which the barrier leaves out. Every method's rate has r²SCAN's prefactor, in which any other mode within 15 cm⁻¹ of zero counts as 15. The modes are the whole cell's, at the lower cutoff. Structures and charges are r²SCAN's. A metal counts as bonded to O and to H within 2.6 and 2.35 Å for Sn and 2.5 and 2.25 Å for Zn. A bond to O is broken or made if it passes that by 0.15 Å on both sides. Coordinates are in Å from the O, the vacant site, the H or the middle of two H.", "film's_making": "The film is modelled by 6 cubic and periodic cells of 154 atoms, with no surface and no hydrogen of their own. They're fully oxidised (Sn at +4, Zn at +2), so no cation dopes them, and they have no carriers. A learned potential cooled each from a melt, at 30 K/ps from 1,900 to 700 K, at no pressure. Its cations began mixed at random, and cells so small can't show whether they would separate. 1 more of this film's cells was dropped for beginning to crystallise. r²SCAN relaxed the cells to zero pressure, though a cube keeps a shear stress, mostly of 1 to 2 GPa, and aged them: it put a vacancy (neutral, and +2) or a proton at each O, or a hydride beside each metal atom, relaxed, undid that and relaxed again, and kept forms that were over 0.04 eV lower with no O–O or metal–metal bond. A wider search can still find lower ones. A sputtered or ALD film isn't made so, and its structure may differ.", "known_errors": "A random sample of defects was repeated, across some tens of amorphous oxides of In or Sn with various other cations. At the same structures, 55 r²SCAN barriers differed in VASP by 0.04 eV (root mean square; 5% of their mean). Against the RPA at the same structures, 227 barriers differed by 14% of their mean in r²SCAN, 8% in HSE06, 7% in DD-PBE0 and 18% in HISS (root mean squares). On average r²SCAN's were 7% lower, and HISS's 7% higher. The following tests are of the same methods in amorphous In–Ga–Zn oxides, and not in this film. At 34 sites r²SCAN's search was repeated with twice the effort and another seed. Of their 50 lowest barriers, 37 stayed within 0.05 eV. The rest moved by a median of 24%, and three several-fold, mostly as the defect began in another form. At the full cutoff and with opposite finite differences, 12 hops' r²SCAN prefactors moved by 0.08 of a decade (root mean square; 20%), but the harmonic approximation itself wasn't tested. Converged again in cells eight times as large, in r²SCAN at the lower cutoff, 61 barriers moved by 0.10 eV (root mean square; 12% of their mean), and most where the defect rearranges the film widely. Nine more had saddles whose filled level lay over r²SCAN's conduction edge or within 0.3 eV of it, and at least four of those ionised. Even with their electrons kept at the defect, the nine fell by 25% on average (17% in HSE06 at those structures), and two by over 75%. ", "lab_check": "Nothing that this method gives for defects in this film has been checked against measurements. Against six measured amorphous oxides with Sn or Mg, HSE06's gaps were on average 31% too narrow, and HISS's and DD-PBE0's 12 and 15% off (root mean squares). What follows is of the same method in oxides of In, Ga and Zn alone. We found no measured barrier or rate that is known to be this defect's, so these values are unchecked. Models of films' anneals and transistors' drift that were built on like calculations have missed their tests against measurements.", "cell": {"atoms": "Sn22 Zn44 O88", "side_Å": 12.32, "film's_density_g/cm³": 5.98}, "site": "cell 4, site 106 (SnZn2), an O that was chosen at random, apart from its cell's others", "charges": [{"charge": "+2", "start": {"vacant_O_site_in_the_perfect_film": {"its_metals_(and_how_many_O_each_has)": "Zn at 1.88 Å (4 O), Zn at 1.91 Å (4 O), Sn at 2.02 Å (6 O)", "Bader_charge_e": -1.29, "electron's_potential_energy_over_the_mean_at_O_eV": 0.55}}, "search": "12 relaxations at neighbouring places, 17 NEBs and 21 saddles", "hops": [{"hop": "the vacancy moves", "saddles_on_the_way": 1, "film's_change": {"furthest_move": "O by 2.03 Å", "move_over_0.5_Å": "6 O and 3 Zn", "bonds_broken": "5 Zn–O", "bonds_made": "5 Zn–O"}, "saddle": {"its_unstable_mode_moves_most": "O", "moving_O's_metals": "Zn at 1.88 Å (4 O), Sn at 1.96 Å (5 O), Zn at 2.02 Å (5 O)", "atoms_within_3.5_Å_of_the_moving_O_xyz": "O 0.00 0.00 0.00; Zn -0.79 0.48 -1.64; Sn 0.41 0.47 1.86; Zn 0.28 -1.99 0.22; O 1.61 -1.27 1.74; O 1.31 -1.95 -1.48; O -0.35 2.46 1.39; Zn 2.64 -0.33 -1.27; O -1.71 -2.52 -0.08; O -2.76 0.02 -1.60; O -1.08 -0.22 3.00; Zn -3.05 -1.09 -0.14; O 0.19 0.03 -3.28; O -1.62 2.10 -2.24", "imaginary_wavenumber_cm⁻¹": 67}, "end": {"metals_about_the_emptied_site": "SnZn3"}, "end_over_the_start_eV": {"r²SCAN": -0.03, "HSE06": 0.13, "DD-PBE0": 0.16, "HISS": 0.39}, "barrier_eV": {"r²SCAN": 0.32, "HSE06": 0.39, "DD-PBE0": 0.4, "HISS": 0.47, "HSE06, relaxed": 0.38}, "barrier's_range_across_methods": {"eV": 0.15, "percent_of_their_mean": 38}, "zero-point_change_eV": -0.04, "rates": {"100 °C": {"prefactor_THz": 35.0, "log10_of_the_rate_per_second": {"r²SCAN": 9.2, "HSE06": 8.3, "DD-PBE0": 8.2, "HISS": 7.2, "HSE06, relaxed": 8.4}, "range_in_decades": 2.0}, "250 °C": {"prefactor_THz": 32.0, "log10_of_the_rate_per_second": {"r²SCAN": 10.4, "HSE06": 9.8, "DD-PBE0": 9.7, "HISS": 9.0, "HSE06, relaxed": 9.8}, "range_in_decades": 1.4}, "400 °C": {"prefactor_THz": 30.0, "log10_of_the_rate_per_second": {"r²SCAN": 11.1, "HSE06": 10.6, "DD-PBE0": 10.5, "HISS": 10.0, "HSE06, relaxed": 10.6}, "range_in_decades": 1.1}}, "notes": ["At the end, relaxing in HSE06 led to another structure, with a move of 0.5 Å, so that has no value."]}, {"hop": "the vacancy moves", "saddles_on_the_way": 1, "film's_change": {"furthest_move": "O by 1.81 Å", "move_over_0.5_Å": "1 O and 2 Zn", "bonds_broken": "2 Zn–O", "bonds_made": "2 Zn–O"}, "saddle": {"its_unstable_mode_moves_most": "O", "moving_O's_metals": "Zn at 1.85 Å (4 O), Sn at 1.90 Å (5 O)", "atoms_within_3.5_Å_of_the_moving_O_xyz": "O 0.00 0.00 0.00; Zn -0.19 -1.82 -0.26; Sn -0.30 1.63 -0.94; O -1.59 1.99 0.80; Zn 1.57 1.45 1.70; O 1.23 2.44 0.00; O 0.33 0.44 2.79; O -0.37 -2.27 1.68; Zn -2.97 -0.33 0.04; O -2.20 -2.00 -0.35; O 0.74 -2.18 -1.94; O 0.36 1.08 -2.86; Sn -1.66 1.03 2.62", "imaginary_wavenumber_cm⁻¹": 106}, "end": {"metals_about_the_emptied_site": "Sn2Zn"}, "end_over_the_start_eV": {"r²SCAN": 0.18, "HSE06": 0.27, "DD-PBE0": 0.29, "HISS": 0.42, "HSE06, relaxed": 0.26}, "barrier_eV": {"r²SCAN": 0.49, "HSE06": 0.53, "DD-PBE0": 0.53, "HISS": 0.58, "HSE06, relaxed": 0.53}, "barrier's_range_across_methods": {"eV": 0.09, "percent_of_their_mean": 17}, "zero-point_change_eV": -0.01, "rates": {"100 °C": {"prefactor_THz": 12.0, "log10_of_the_rate_per_second": {"r²SCAN": 6.5, "HSE06": 6.0, "DD-PBE0": 5.9, "HISS": 5.3, "HSE06, relaxed": 6.0}, "range_in_decades": 1.2}, "250 °C": {"prefactor_THz": 12.0, "log10_of_the_rate_per_second": {"r²SCAN": 8.4, "HSE06": 8.0, "DD-PBE0": 7.9, "HISS": 7.5, "HSE06, relaxed": 8.0}, "range_in_decades": 0.9}, "400 °C": {"prefactor_THz": 12.0, "log10_of_the_rate_per_second": {"r²SCAN": 9.4, "HSE06": 9.1, "DD-PBE0": 9.1, "HISS": 8.7, "HSE06, relaxed": 9.1}, "range_in_decades": 0.7}}}, {"hop": "the vacancy moves", "saddles_on_the_way": 1, "film's_change": {"furthest_move": "O by 1.83 Å", "move_over_0.5_Å": "3 O and 7 Zn", "bonds_broken": "10 Zn–O", "bonds_made": "1 Sn–O and 9 Zn–O"}, "saddle": {"its_unstable_mode_moves_most": "O", "moving_O's_metals": "Zn at 1.92 Å (4 O), Sn at 1.92 Å (5 O)", "atoms_within_3.5_Å_of_the_moving_O_xyz": "O 0.00 0.00 0.00; Zn 0.29 0.24 1.88; Sn -1.69 0.39 -0.82; O -0.89 -0.06 -2.75; Zn 2.14 -1.45 -1.31; O 2.21 0.65 1.82; Zn 2.60 1.43 -0.22; O -2.68 0.83 1.05; O 2.29 -1.96 0.52; Zn 0.93 0.72 -2.86; O 2.49 0.41 -1.84; O -1.07 -0.79 2.90; Zn -0.54 3.07 0.98; Zn -1.61 -2.97 -0.11; O 1.46 3.01 0.61; O -2.27 2.27 -1.11", "imaginary_wavenumber_cm⁻¹": 68}, "end": {"metals_about_the_emptied_site": "SnZn3"}, "end_over_the_start_eV": {"r²SCAN": 0.23, "HSE06": 0.45, "DD-PBE0": 0.5, "HISS": 0.84, "HSE06, relaxed": 0.44}, "barrier_eV": {"r²SCAN": 0.54, "HSE06": 0.78, "DD-PBE0": 0.83, "HISS": 1.19, "HSE06, relaxed": 0.78}, "barrier's_range_across_methods": {"eV": 0.65, "percent_of_their_mean": 79}, "zero-point_change_eV": -0.13, "rates": {"100 °C": {"prefactor_THz": 830.0, "log10_of_the_rate_per_second": {"r²SCAN": 7.7, "HSE06": 4.4, "DD-PBE0": 3.7, "HISS": -1.2, "HSE06, relaxed": 4.4}, "range_in_decades": 8.8}, "250 °C": {"prefactor_THz": 490.0, "log10_of_the_rate_per_second": {"r²SCAN": 9.5, "HSE06": 7.2, "DD-PBE0": 6.7, "HISS": 3.2, "HSE06, relaxed": 7.2}, "range_in_decades": 6.3}, "400 °C": {"prefactor_THz": 390.0, "log10_of_the_rate_per_second": {"r²SCAN": 10.6, "HSE06": 8.8, "DD-PBE0": 8.4, "HISS": 5.7, "HSE06, relaxed": 8.8}, "range_in_decades": 4.9}}}]}, {"charge": "0", "start": {"vacant_O_site_in_the_perfect_film": {"its_metals_(and_how_many_O_each_has)": "Zn at 1.88 Å (4 O), Zn at 1.91 Å (4 O), Sn at 2.02 Å (6 O)", "Bader_charge_e": -1.29, "electron's_potential_energy_over_the_mean_at_O_eV": 0.55}, "trapped_electrons": {"of_the_highest_filled_level": "Zn with 3 O has 18% (and gains 0.37 e), Sn with 5 O has 18% (and gains 0.77 e)", "closest_of_those_metals": "Zn–Sn at 2.62 Å, against 3.27 in the perfect film"}}, "search": "13 relaxations at neighbouring places, 11 NEBs and 19 saddles", "ionising": "It can give electrons to the conduction band. In r²SCAN the lowest such way found has its top 0.39 eV over the start. That is only an upper bound, and has no rate, since the band lies well over its true edge at this k-point.", "hops": "None with a converged saddle and its electrons trapped all the way was found within about 3.5 eV, which doesn't show that there is none.", "notes": ["The search went on past any minimum in which its electrons stayed on the same two metals, or in the same lone pair of a Sn, Sb or Ge, and counted that as its own site."]}], "note_on_the_runs": "A run of rough relaxations has up to four, with the time of all and the steps of the longest.", "run_times": ["rough r²SCAN relaxations of a search, in our DFT code, 7 runs (153 atoms): 64 to 1,175 s each on 4 vCPUs (AMD EPYC, Intel Xeon).", "rough r²SCAN bands, with their saddles and descents, in our DFT code, 28 runs (153 atoms): 471 to 4,732 s each on 4 vCPUs (AMD EPYC, Intel Xeon).", "r²SCAN saddle search and single point, in our DFT code, 4 runs (153 atoms): 347 to 1,119 s each on 8 vCPUs (AMD EPYC, Intel Xeon).", "single points in HSE06, DD-PBE0, HISS, with the search for lower states, in our DFT code, 6 runs (153 atoms): 37 to 46 s each on one H100.", "HSE06 saddle search and single point, in our DFT code, 3 runs (153 atoms): 33 to 39 s each on one H100.", "r²SCAN relaxation and single point, in our DFT code, 3 runs (153 atoms): 147 to 590 s each on 8 vCPUs (AMD EPYC, Intel Xeon).", "HSE06 relaxation and single point, in our DFT code, 3 runs (153 atoms): 22 to 37 s each on one H100.", "the whole cell's rough r²SCAN force constants, by finite differences, in our DFT code, 4 runs (153 atoms): 134 to 162 s each on one H100."]}